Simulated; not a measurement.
{"formula": "CeTcSi", "space_group": "Pnma", "property": "Bader charges", "method": {"name": "r²SCAN, with Bader's analysis of the density", "program": "our DFT code", "known_error": "In our tests on over 100 crystals, our DFT code's and VASP's mean charges of an element differed by 0.01 e in the median, and by about 0.3 e at most, in perchlorates, where our DFT code's match a calculation with all the electrons."}, "notes": ["A Bader charge is not an oxidation state: in a salt it's usually smaller, and in an alloy it also counts how the atoms share the space.", "Our own script averages the atoms' charges, and gives any maximum of the density on a bond between two like atoms of a non-metal or metalloid to those atoms.", "Electrons between the atoms, as in an electride, count as an atom's unless the density has a maximum there.", "The remaining notes are on the crystal's structure and ground state.", "r²SCAN leaves the 4f electron of trivalent Ce at the Fermi level, which can make an insulator a metal. A partly filled 4f shell has several states in r²SCAN, and a calculation can end in one that is up to 0.1 eV per atom above the lowest."], "values": {"mean_charges_e": {"Ce": 1.15, "Tc": -0.74, "Si": -0.4}, "mean_basin_volumes_Å3": {"Ce": 19.3, "Tc": 19.0, "Si": 16.6}}, "structure": {"cell": {"a": 7.362, "b": 4.498, "c": 6.645}, "sites": [["Ce", "4c", 0.0295, 0.25, 0.1701], ["Tc", "4c", 0.3566, 0.25, 0.9402], ["Si", "4c", 0.1878, 0.25, 0.6136]], "relaxed_in": "r²SCAN", "starting_structure": "a guess, made by putting other elements into another crystal's structure, and relaxing or resizing it with learned potentials"}, "ground_state": {"method": "r²SCAN", "program": "our DFT code", "energy_above_hull_meV_per_atom": 0, "magnetic_order": "none"}, "run_times": {"this_property": ["Our DFT code, r²SCAN single point with Bader charges (12 atoms, 400 k-points): 78 s on 4 vCPUs (AMD EPYC)."]}}